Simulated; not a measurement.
{"material": "Pnma PtSi(101) on I-42d AgAlSe₂(110)", "family": "metals on semiconductors and insulators", "design": {"substrate": "AgAlSe2", "film": "PtSi", "fit": 1}, "method": "One abrupt interface between two stoichiometric slabs in vacuum, at 0 K, with the film strained to the substrate. Each crystal was relaxed beforehand in r²SCAN+rVV10 in VASP. The learned potential PET-MAD ranked its faces and endings, and with D3 chose the arrangement, and but for a ferromagnet set the film's thinning and inner displacements and each slab's far face, which DFT holds as they are. r²SCAN+rVV10 in our DFT code (PAW, 480 eV, dipole correction) relaxed up to 6 Å on each side of the interface, and the same atoms of each slab alone, for up to three pairs of endings. The values are those of the pair with the highest work of separation less what its two cuts cost in the potential. Band edges are those of the unstrained bulk crystals in HSE06, plus any spin–orbit shift from r²SCAN in VASP, lined up by the atoms' potentials in each slab's middle, and followed to the interface along any field there.", "check_against_measurements": {"summary": "The barriers were compared with published measurements on 249 pairs, whatever face was measured and with a pair's two barriers related by its measured gap, and were 0.45 eV off for electrons and 0.53 for holes (root mean square), with the largest misses on wide gaps. Their differences between two substrates under one metal beat predicting none, though for electrons only narrowly without the gaps of over 5 eV, but those between two metals on one substrate didn't: they were 0.44 eV off against 0.38, though 70% of those measured at 0.2 eV or more had the right sign. The works were compared with those of 62 pairs, mostly from liquid drops on ceramics or glass and then raised by 28% (the median by which the solid metals' calculated surface energies exceed their liquids' measured surface tensions), and were 0.76 J/m² too high on average, most of all on nitrides, SiC and diamond, and their differences were worse than predicting none (1.04 against 0.54 J/m²). The dipole is unchecked. Where two metals' barriers were calculated to differ by 0.65 eV or more, the measured difference was typically a third of that, so a ranking of metals is the calculation's, and may not hold in real contacts. The 25 electron barriers that were calculated at 0.6 eV or less, with 1.5 eV or more for holes, were 0.5 eV too low on average. About a fifth of the library was added after this comparison: most of its magnets, ordered alloys and semimetals, every crystal of over 24 atoms, and those with Pr, Nd or a noble gas. Eleven electron barriers with those metals, seven of them Cr's, were then 0.77 eV off, or 0.43 without Cr on BN, which was 2.2 eV too low. Three more were stopped unfinished.", "properties": {"electron barrier": {"bar": "missed, with an error in a change of substrate of 0.63 eV, against a bar of 0.40 and 1.31 for predicting no change", "least_change_taken_as_resolved": "0.65 eV"}, "hole barrier": {"bar": "missed, with an error in a change of substrate of 0.80 eV, against a bar of 0.40 and 1.71 for predicting no change", "least_change_taken_as_resolved": "0.8 eV"}}, "failed": {"a barrier's change between two metals on one substrate": "an error of 0.44 eV, against a bar of 0.40 and 0.38 for predicting no change", "work of separation": "an error in a change of 1.04 J/m², against a bar of 0.45 and 0.54 for predicting no change"}}, "known_limit": "Against measurements of liquid metals on crystals with a gap, this method's works of separation did worse than predicting no change. They are those of ideal, clean faces, and can be many times the measured ones, above all on diamond, SiC and nitrides. Our DFT code often warns that a k-mesh, which is shifted off Γ, lacks the crystal's symmetry. For 107 bulk crystals with that warning, the HSE06 gaps were within 0.1 eV of VASP's. Its effect on the slabs is untested.", "warnings": ["Nothing tests whether the two crystals would react, or whether this interface could be grown. Other faces, endings or oxygen contents can give very different values."], "caution": "Some of these results are doubtful; see the notes after them.", "substrate": {"formula": "AgAlSe2", "space_group": "I-42d", "lattice_lengths_A": [5.976, 5.976, 10.875], "face": "(110)", "cells_in_the_ending": 1, "outer_planes_before_relaxing": "AgAlSe, Se at 0.3 Å, AgAlSe at 2.2 Å, Se at 2.4 Å", "hse06_gap_eV": 2.31, "spin_orbit_coupling_included": true, "bare_ionisation_energy_eV": 6.36, "bare_electron_affinity_eV": 4.05}, "film": {"formula": "PtSi", "space_group": "Pnma", "lattice_lengths_A": [5.611, 3.606, 5.932], "face": "(101)", "cells_in_the_ending": 1, "outer_planes_before_relaxing": "Pt₂Si, Si at 0.9 Å, Si at 1.7 Å, Pt₂Si at 2.5 Å", "bare_work_function_eV": 5.07}, "fit": "3 cells of PtSi(101) on 2 of AgAlSe₂(110), with [10-1] along [1-10], in 91.9 Å² and 144 atoms; the film is strained by +3.5% and +0.5% in the plane and −1.3% along its normal", "values": {"electron_barrier_eV": 1.03, "hole_barrier_eV": 1.28, "work_of_separation_J_per_m2": 1.28, "shortest_distance_across_A": 2.38, "interface_dipole_eV": -0.01}, "standard_errors": {}, "definitions": {"electron_barrier_eV": "The substrate's conduction edge less the Fermi level.", "hole_barrier_eV": "The Fermi level less the substrate's valence edge.", "work_of_separation_J_per_m2": "The energy to part the interface into two relaxed slabs, with the film still strained.", "shortest_distance_across_A": "The shortest distance between an atom of the substrate and one of the film.", "interface_dipole_eV": "How far joining raises the film's levels against the substrate's, from where a common vacuum level puts them."}, "search": ["the learned potential PET-MAD, with D3's dispersion, relaxed 32 placings, and has a work of separation of 1.31 J/m² for this one", "AgAlSe₂ ends, before relaxing and in one cell of its face, in AgAlSe, Se at 0.3 Å, AgAlSe at 2.2 Å, Se at 2.4 Å", "PtSi ends, before relaxing and in one cell of its face, in Pt₂Si, Si at 0.9 Å, Si at 1.7 Å, Pt₂Si at 2.5 Å"], "other_endings": [], "bonding": "shortest distance across 2.38 Å (Si–Se, the film's atom first); contacts within 1.17 times their covalent radii and 0.7 Å of both atoms' shortest: Si–Se 2.2 per nm² at 2.38–2.52 Å, Pt–Al 2.2 per nm² at 2.43–2.48 Å, Pt–Se 4.4 per nm² at 2.60–2.72 Å, Si–Ag 3.3 per nm² at 2.63–2.75 Å, Si–Al 1.1 per nm² at 2.70 Å, Pt–Ag 3.3 per nm² at 2.75–2.95 Å", "structure": {"cell_A": [[5.186, 6.673, 0.0], [-8.587, 6.673, 0.0], [0.0, 0.0, 43.2]], "symbols": "Se Ag Al Se Se Ag Al Se Se Ag Al Se Se Ag Al Se Se Ag Al Se Se Ag Al Se Se Ag Al Se Se Ag Al Se Se Ag Al Se Se Ag Al Se Se Ag Al Se Se Ag Al Se Se Ag Al Se Se Ag Al Se Se Ag Al Se Se Ag Al Se Se Ag Al Se Se Ag Al Se Pt Pt Si Si Si Si Pt Pt Pt Pt Si Si Si Si Pt Pt Pt Pt Si Si Si Si Pt Pt Pt Pt Si Si Si Si Pt Pt Pt Pt Si Si Si Si Pt Pt Pt Pt Si Si Si Si Pt Pt Pt Pt Si Si Si Si Pt Pt Pt Pt Si Si Si Si Pt Pt Pt Pt Si Si Si Si Pt Pt", "substrate_atoms": 72, "positions_from_the_learned_potential_A": [[0.32, 2.67, 6.68], [-0.28, 0.43, 7.79], [2.09, 3.53, 7.83], [2.6, 5.79, 7.35], [-4.91, 9.13, 9.22], [-0.52, 3.2, 9.09], [-5.17, 6.74, 9.34], [-0.51, 5.88, 9.56], [2.89, 5.98, 11.31], [2.58, 3.35, 11.46], [5.17, 6.67, 11.47], [0.11, 2.38, 11.58], [-0.72, 5.72, 13.41], [-5.14, 6.67, 13.57], [-0.85, 3.34, 13.57], [-4.83, 9.3, 13.72], [0.32, 2.62, 15.53], [0.0, 0.0, 15.68], [2.59, 3.34, 15.68], [2.72, 5.72, 15.83], [-5.02, 9.05, 17.64], [-0.85, 3.34, 17.79], [-5.14, 6.67, 17.79], [-0.53, 5.96, 17.95], [2.92, 5.95, 19.75], [-5.93, 10.0, 19.93], [-0.01, 0.07, 19.86], [0.17, 2.44, 20.05], [-0.91, 5.79, 21.96], [-5.05, 6.41, 22.31], [-0.95, 3.4, 21.94], [-4.8, 9.05, 22.11], [0.35, 2.84, 23.86], [-8.34, 6.86, 23.85], [-5.8, 9.72, 24.19], [2.92, 5.45, 24.24], [-1.38, 9.34, 6.68], [-1.98, 7.11, 7.79], [0.39, 10.2, 7.83], [-4.29, 5.79, 7.35], [1.98, 9.13, 9.22], [-2.22, 9.88, 9.09], [1.72, 6.74, 9.34], [-7.4, 5.88, 9.56], [-4.0, 5.98, 11.31], [-4.3, 3.35, 11.46], [-1.71, 6.67, 11.47], [-1.59, 9.06, 11.58], [-2.42, 12.39, 13.41], [1.74, 6.67, 13.57], [-2.55, 10.01, 13.57], [-3.13, 2.62, 13.72], [-1.38, 9.3, 15.53], [-1.7, 6.67, 15.68], [-4.29, 3.34, 15.68], [-4.16, 5.72, 15.83], [1.87, 9.05, 17.64], [-2.55, 10.01, 17.79], [1.74, 6.67, 17.79], [-7.42, 5.96, 17.95], [-3.99, 6.0, 19.79], [-4.24, 3.4, 19.91], [-1.71, 6.72, 19.89], [-1.52, 9.08, 20.03], [-2.36, 12.36, 21.74], [1.66, 6.33, 22.09], [-2.62, 9.99, 21.94], [2.11, 8.98, 22.0], [-1.5, 9.45, 23.95], [-0.36, 6.71, 24.57], [0.95, 9.47, 24.02], [-3.69, 5.2, 24.2], [-3.44, 5.34, 36.45], [0.68, 7.65, 36.41], [-3.0, 2.96, 36.52], [-0.82, 5.72, 35.93], [-0.97, 8.48, 35.02], [-3.96, 4.65, 34.31], [-2.4, 6.63, 34.12], [1.66, 8.94, 34.07], [-0.92, 8.57, 32.6], [-2.02, 4.16, 32.55], [-0.52, 6.12, 32.44], [1.65, 8.91, 31.73], [-3.65, 5.02, 30.97], [-1.49, 7.81, 30.29], [0.03, 9.76, 30.17], [-1.15, 5.36, 30.13], [-3.77, 5.0, 28.58], [0.43, 7.22, 28.67], [-3.29, 2.56, 28.43], [-1.06, 5.36, 27.76], [-1.18, 8.03, 26.96], [-4.5, 4.22, 26.33], [-2.64, 6.22, 26.28], [1.2, 8.43, 26.24], [-6.3, 7.57, 36.45], [-2.19, 9.87, 36.41], [-5.86, 5.18, 36.52], [-3.68, 7.94, 35.93], [-3.83, 10.7, 35.02], [-6.82, 6.87, 34.31], [-5.27, 8.85, 34.12], [-1.2, 11.17, 34.07], [-3.78, 10.8, 32.6], [-4.88, 6.39, 32.55], [-3.38, 8.35, 32.44], [-1.21, 11.13, 31.73], [-6.51, 7.25, 30.97], [-4.39, 10.05, 30.25], [-2.87, 11.97, 30.13], [-3.97, 7.59, 30.13], [-6.51, 7.27, 28.63], [-2.43, 9.46, 28.57], [-6.22, 4.84, 28.38], [-3.92, 7.56, 27.72], [-4.09, 10.35, 26.9], [-7.03, 6.63, 26.19], [-5.57, 8.53, 26.31], [-1.72, 10.95, 26.19], [-0.58, 3.12, 36.45], [3.54, 5.42, 36.41], [-0.13, 0.73, 36.52], [2.04, 3.49, 35.93], [1.89, 6.25, 35.02], [-1.1, 2.42, 34.31], [0.46, 4.4, 34.12], [4.53, 6.72, 34.07], [1.95, 6.35, 32.6], [0.85, 1.94, 32.55], [2.35, 3.9, 32.44], [4.51, 6.68, 31.73], [-0.79, 2.8, 30.97], [1.36, 5.57, 30.3], [2.9, 7.53, 30.15], [1.73, 3.16, 30.09], [-0.82, 2.79, 28.61], [3.11, 5.05, 28.47], [-0.37, 0.36, 28.42], [1.63, 3.21, 27.63], [1.6, 5.94, 26.45], [-1.54, 1.91, 26.34], [-0.06, 4.0, 26.15], [4.37, 6.23, 26.27]], "relaxed_positions_A": [[0.32, 2.67, 6.68], [-0.28, 0.43, 7.79], [2.09, 3.53, 7.83], [2.6, 5.79, 7.35], [-4.91, 9.13, 9.22], [-0.52, 3.2, 9.09], [-5.17, 6.74, 9.34], [-0.51, 5.88, 9.56], [2.89, 5.98, 11.31], [2.58, 3.35, 11.46], [5.17, 6.67, 11.47], [0.11, 2.38, 11.58], [-0.72, 5.72, 13.41], [-5.14, 6.67, 13.57], [-0.85, 3.34, 13.57], [-4.83, 9.3, 13.72], [0.32, 2.62, 15.53], [0.0, 0.0, 15.68], [2.59, 3.34, 15.68], [2.72, 5.72, 15.83], [-5.02, 9.05, 17.64], [-0.85, 3.34, 17.79], [-5.14, 6.67, 17.79], [-0.53, 5.96, 17.95], [2.95, 5.93, 19.72], [-5.93, 10.0, 19.95], [0.0, 0.08, 19.87], [0.15, 2.46, 20.08], [-0.88, 5.79, 21.95], [-5.05, 6.36, 22.39], [-0.99, 3.39, 21.99], [-4.84, 9.03, 22.14], [0.3, 2.84, 23.93], [-8.19, 6.86, 23.9], [-5.83, 9.64, 24.26], [2.95, 5.41, 24.21], [-1.38, 9.34, 6.68], [-1.98, 7.11, 7.79], [0.39, 10.2, 7.83], [-4.29, 5.79, 7.35], [1.98, 9.13, 9.22], [-2.22, 9.88, 9.09], [1.72, 6.74, 9.34], [-7.4, 5.88, 9.56], [-4.0, 5.98, 11.31], [-4.3, 3.35, 11.46], [-1.71, 6.67, 11.47], [-1.59, 9.06, 11.58], [-2.42, 12.39, 13.41], [1.74, 6.67, 13.57], [-2.55, 10.01, 13.57], [-3.13, 2.62, 13.72], [-1.38, 9.3, 15.53], [-1.7, 6.67, 15.68], [-4.29, 3.34, 15.68], [-4.16, 5.72, 15.83], [1.87, 9.05, 17.64], [-2.55, 10.01, 17.79], [1.74, 6.67, 17.79], [-7.42, 5.96, 17.95], [-4.0, 6.03, 19.8], [-4.23, 3.43, 19.92], [-1.71, 6.72, 19.89], [-1.52, 9.09, 20.04], [-2.37, 12.35, 21.74], [1.68, 6.27, 22.04], [-2.66, 9.97, 21.94], [2.09, 8.94, 22.01], [-1.5, 9.52, 23.95], [-0.67, 6.95, 24.49], [0.97, 9.49, 24.04], [-3.56, 5.16, 24.18], [-3.35, 5.35, 36.52], [0.77, 7.65, 36.48], [-2.9, 2.96, 36.59], [-0.73, 5.72, 36.0], [-0.88, 8.48, 35.09], [-3.87, 4.65, 34.38], [-2.31, 6.63, 34.19], [1.75, 8.94, 34.14], [-0.83, 8.58, 32.67], [-1.93, 4.17, 32.62], [-0.42, 6.13, 32.51], [1.74, 8.91, 31.8], [-3.56, 5.03, 31.04], [-1.43, 7.78, 30.36], [0.09, 9.73, 30.28], [-1.07, 5.31, 30.21], [-3.71, 4.89, 28.69], [0.42, 7.24, 28.76], [-3.26, 2.49, 28.44], [-1.01, 5.35, 27.83], [-1.15, 7.99, 26.99], [-4.41, 4.2, 26.35], [-2.66, 6.14, 26.41], [1.24, 8.37, 26.24], [-6.21, 7.57, 36.52], [-2.09, 9.88, 36.48], [-5.77, 5.19, 36.59], [-3.59, 7.94, 36.0], [-3.74, 10.71, 35.09], [-6.73, 6.88, 34.38], [-5.18, 8.86, 34.19], [-1.11, 11.17, 34.14], [-3.69, 10.8, 32.67], [-4.79, 6.39, 32.62], [-3.29, 8.35, 32.51], [-1.12, 11.14, 31.8], [-6.42, 7.25, 31.04], [-4.3, 10.02, 30.32], [-2.76, 11.96, 30.24], [-3.9, 7.56, 30.19], [-6.47, 7.22, 28.71], [-2.35, 9.45, 28.65], [-6.14, 4.82, 28.43], [-3.86, 7.59, 27.78], [-4.04, 10.35, 26.97], [-6.96, 6.59, 26.21], [-5.53, 8.5, 26.38], [-1.64, 10.92, 26.27], [-0.49, 3.12, 36.52], [3.63, 5.43, 36.48], [-0.04, 0.74, 36.59], [2.13, 3.5, 36.0], [1.98, 6.26, 35.09], [-1.01, 2.43, 34.38], [0.55, 4.41, 34.19], [4.62, 6.72, 34.14], [2.04, 6.35, 32.67], [0.94, 1.94, 32.62], [2.44, 3.9, 32.51], [4.6, 6.69, 31.8], [-0.7, 2.8, 31.04], [1.44, 5.56, 30.33], [2.94, 7.5, 30.24], [1.79, 3.12, 30.16], [-0.81, 2.7, 28.67], [3.33, 5.0, 28.71], [-0.31, 0.28, 28.46], [1.81, 3.3, 27.72], [1.35, 5.94, 25.88], [-1.48, 1.81, 26.41], [0.01, 3.93, 26.31], [4.45, 6.17, 26.32]], "largest_force_eV_per_A": 0.06}, "notes_on_the_results": {"warnings": ["The interface has rearranged, moving an atom of Si in PtSi by 1.2 Å. The work includes that, and another search could end elsewhere."]}, "run_times": ["structure search with the learned potential PET-MAD and D3 (144 atoms): 367 s on 16 vCPUs (AMD EPYC).", "r²SCAN+rVV10 potentials and edges of a bulk crystal in our DFT code (8 atoms): 6 s on 16 vCPUs (AMD EPYC).", "HSE06 band edges of a bulk crystal in our DFT code (8 atoms): 9 s on 16 vCPUs (AMD EPYC).", "r²SCAN+rVV10 relaxation of a slab in our DFT code, 3 runs (72 to 144 atoms): 75 to 616 s each on 16 vCPUs (AMD EPYC, Intel Xeon).", "r²SCAN+rVV10 single point of a slab in our DFT code, 3 runs (72 to 144 atoms): 54 to 433 s each on 16 vCPUs (AMD EPYC)."]}